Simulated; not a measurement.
{"material": "Fm-3m Co₂FeSi(110) on F-43m AlP(110)", "family": "metals on semiconductors and insulators", "design": {"substrate": "AlP", "film": "Co2FeSi", "fit": 1}, "method": "One abrupt interface between two stoichiometric slabs in vacuum, at 0 K, with the film strained to the substrate. Indices are on the axes of each space group's standard setting. Each crystal was relaxed beforehand in r²SCAN+rVV10 in VASP. The learned potential PET-MAD ranked its faces and endings, and with D3 chose the arrangement, and but for magnetic metals and some other magnets set the film's thinning and inner displacements and each slab's far face, which DFT holds as they are. r²SCAN+rVV10 in our DFT code (PAW, 480 eV, dipole correction) relaxed up to 6 Å on each side of the interface, and the same atoms of each slab alone, for up to three pairs of endings. The values are those of the pair with the highest work of separation less the cost of its two cuts, which is the potential's less what the bare slabs gain in DFT. Band edges are those of the unstrained bulk crystals in HSE06, plus any spin–orbit shift from r²SCAN in VASP, lined up by the atoms' potentials in each slab's middle, and followed to the interface along any field there.", "check_against_measurements": {"summary": "The barriers were compared with published measurements on 249 pairs, whatever face was measured and with a pair's two barriers related by its measured gap, and were 0.45 eV off for electrons and 0.53 for holes (root mean square), with the largest misses on wide gaps. Their differences between two substrates under one metal beat predicting none, though for electrons only narrowly without the gaps of over 5 eV, but those between two metals on one substrate didn't: they were 0.44 eV off against 0.38, though 70% of those measured at 0.2 eV or more had the right sign. The works were compared with those of 62 pairs, mostly from liquid drops on ceramics or glass and then raised by 28% (the median by which the solid metals' calculated surface energies exceed their liquids' measured surface tensions), and were 0.76 J/m² too high on average, most of all on nitrides, SiC and diamond, and their differences were worse than predicting none (1.04 against 0.54 J/m²). The dipole is unchecked. Where two metals' barriers were calculated to differ by 0.65 eV or more, the measured difference was typically a third of that, so a ranking of metals is the calculation's, and may not hold in real contacts. The 25 electron barriers that were calculated at 0.6 eV or less, with 1.5 eV or more for holes, were 0.5 eV too low on average. About a fifth of the library was added after this comparison: most of its magnets, ordered alloys and semimetals, every crystal of over 24 atoms, and those with Pr, Nd or a noble gas. Eleven electron barriers with those metals, seven of them Cr's, were then 0.77 eV off, or 0.43 without Cr on BN, which was 2.2 eV too low. Three more were stopped unfinished.", "properties": {"electron barrier": {"bar": "missed, with an error in a change of substrate of 0.63 eV, against a bar of 0.40 and 1.31 for predicting no change", "least_change_taken_as_resolved": "0.65 eV"}, "hole barrier": {"bar": "missed, with an error in a change of substrate of 0.80 eV, against a bar of 0.40 and 1.71 for predicting no change", "least_change_taken_as_resolved": "0.8 eV"}}, "failed": {"a barrier's change between two metals on one substrate": "an error of 0.44 eV, against a bar of 0.40 and 0.38 for predicting no change", "work of separation": "an error in a change of 1.04 J/m², against a bar of 0.45 and 0.54 for predicting no change"}}, "known_limit": "Against measurements of liquid metals on crystals with a gap, this method's works of separation did worse than predicting no change. They are those of ideal, clean faces, and can be many times the measured ones, above all on diamond, SiC and nitrides. Our DFT code often warns that a k-mesh, which is shifted off Γ, lacks the crystal's symmetry. For 107 bulk crystals with that warning, the HSE06 gaps were within 0.1 eV of VASP's. Its effect on the slabs is untested.", "warnings": ["r²SCAN often makes a magnetic metal's moments too large, as it may Co₂FeSi's.", "Nothing tests how far the two crystals would react in time, or whether this interface could be grown. Other faces, endings or oxygen contents can give very different values."], "caution": "Some of these results are doubtful; see the notes after them.", "substrate": {"formula": "AlP", "space_group": "F-43m", "lattice_lengths_A": [5.464, 5.464, 5.464], "face": "(110)", "cells_in_the_ending": 1, "outer_planes_before_relaxing": "AlP, AlP at 1.9 Å", "on_the_relaxed_bare_face": "each element's outermost atom lies at a depth of 0.0 Å for P and 0.6 Å for Al", "hse06_gap_eV": 2.27, "r2scan_rvv10_gap_without_spin_orbit_coupling_eV": 1.86, "spin_orbit_coupling_included": false, "bare_ionisation_energy_eV": 6.28, "bare_electron_affinity_eV": 4.02}, "film": {"formula": "Co2FeSi", "space_group": "Fm-3m", "lattice_lengths_A": [5.587, 5.587, 5.587], "face": "(110)", "cells_in_the_ending": 1, "outer_planes_before_relaxing": "Co₂FeSi, Co₂FeSi at 2.0 Å", "on_the_relaxed_bare_face": "each element's outermost atom lies at a depth of 0.0 Å for Si, 0.0 Å for Fe and 0.1 Å for Co", "note": "The lattice lengths are the unstrained crystal's, and the bare levels the strained film's.", "bare_work_function_eV": 5.0}, "fit": "1 cell of Co₂FeSi(110) on 1 of AlP(110), with [1-10] along [1-10], in 21.1 Å² and 44 atoms; the film is strained by −2.2% and −2.2% in the plane and +2.4% along its normal", "values": {"electron_barrier_eV": 0.15, "hole_barrier_eV": 2.11, "work_of_separation_J_per_m2": 2.29, "shortest_distance_across_A": 2.28, "interface_dipole_eV": 0.83}, "standard_errors": {}, "definitions": {"electron_barrier_eV": "The substrate's conduction edge less the Fermi level.", "hole_barrier_eV": "The Fermi level less the substrate's valence edge.", "work_of_separation_J_per_m2": "The energy to part the interface into two relaxed slabs, with the film still strained.", "shortest_distance_across_A": "The shortest distance between an atom of the substrate and one of the film.", "interface_dipole_eV": "How far joining raises the film's levels against the substrate's, from where a common vacuum level puts them."}, "search": ["the learned potential PET-MAD, with D3's dispersion, relaxed 32 placings, and has a work of separation of 2.23 J/m² for this one", "AlP ends, before relaxing and in one cell of its face, in AlP, AlP at 1.9 Å", "Co₂FeSi ends, before relaxing and in one cell of its face, in Co₂FeSi, Co₂FeSi at 2.0 Å", "the potential has no spin, and was given Ni in place of Co and Cr in place of Fe", "in the search, magnetic Co₂FeSi kept its bulk's structure throughout"], "other_endings": [], "bonding": "shortest distance across 2.28 Å (Co–P, the film's atom first); contacts within 1.17 times their covalent radii and 0.7 Å of both atoms' shortest: Co–P 9.5 per nm² at 2.28–2.34 Å, Fe–Al 4.7 per nm² at 2.46 Å, Si–Al 4.7 per nm² at 2.52 Å, Fe–P 9.5 per nm² at 2.58–2.62 Å, Co–Al 9.5 per nm² at 2.75–2.80 Å", "magnetism": ["bulk Co₂FeSi is ferromagnetic, with 1.5 µB on Co and 3.1 µB on Fe and 6.0 µB for each formula unit, which came lowest from 10 collinear starts in VASP's r²SCAN before it was relaxed, by 186 meV for each magnetic atom; longer and non-collinear orders weren't tried, and the real crystal's may differ", "in our DFT code's spheres, which differ from VASP's, its magnetic atoms nearest the interface have 1.3 to 1.4 µB on Co and 2.9 µB on Fe, against 1.4 µB on Co and 3.1 µB on Fe at the bare face; inside the slab they have 1.5 µB on Co and 3.0 µB on Fe", "with spins started as in the bulk, the joined cell has 34.6 µB, and its parts 34.1"], "moments_of_the_structures_atoms_bohr_magnetons": [-0.0, 0.0, -0.0, -0.0, -0.0, 0.0, 0.0, -0.0, -0.0, 0.0, 0.0, -0.0, -0.0, 0.0, 0.0, 0.0, 0.0, 0.01, 0.01, 0.05, 1.53, 1.53, 3.06, -0.05, 1.46, 1.46, 2.99, -0.01, 1.46, 1.47, 3.04, -0.01, 1.49, 1.47, 3.03, -0.01, 1.45, 1.45, 3.02, -0.0, 1.34, 1.42, 2.88, 0.0], "structure": {"cell_A": [[3.863, 0.0, 0.0], [0.0, 5.464, 0.0], [0.0, 0.0, 43.2]], "symbols": "Al P Al P Al P Al P Al P Al P Al P Al P Al P Al P Co Co Fe Si Co Co Fe Si Co Co Fe Si Co Co Fe Si Co Co Fe Si Co Co Fe Si", "substrate_atoms": 20, "positions_from_the_learned_potential_A": [[1.93, 2.33, 7.41], [3.86, 1.22, 6.8], [3.86, 0.0, 8.82], [1.93, 4.1, 8.92], [1.93, 2.72, 10.86], [0.0, 1.34, 10.82], [0.0, 0.0, 12.76], [1.93, 4.1, 12.76], [1.93, 2.73, 14.7], [0.0, 1.37, 14.7], [0.0, 0.0, 16.63], [1.93, 4.1, 16.63], [1.93, 2.73, 18.56], [0.0, 1.37, 18.56], [0.0, 5.45, 20.45], [1.93, 4.1, 20.51], [1.93, 2.73, 22.43], [3.86, 1.38, 22.37], [0.09, 0.01, 24.22], [1.96, 3.98, 24.45], [3.54, 0.04, 36.4], [3.54, 2.77, 36.4], [1.61, 1.41, 36.4], [1.61, 4.14, 36.4], [1.61, 2.77, 34.38], [1.61, 0.04, 34.38], [3.54, 4.14, 34.38], [3.54, 1.41, 34.38], [3.54, 0.04, 32.35], [3.54, 2.77, 32.35], [1.61, 1.41, 32.35], [1.61, 4.14, 32.35], [1.61, 2.77, 30.33], [1.61, 0.04, 30.33], [3.54, 4.14, 30.33], [3.54, 1.41, 30.33], [3.54, 0.04, 28.3], [3.54, 2.77, 28.3], [1.61, 1.41, 28.3], [1.61, 4.14, 28.3], [1.61, 2.77, 26.28], [1.61, 0.04, 26.28], [3.54, 4.14, 26.28], [3.54, 1.41, 26.28]], "relaxed_positions_A": [[1.93, 2.33, 7.41], [3.86, 1.22, 6.8], [3.86, 0.0, 8.82], [1.93, 4.1, 8.92], [1.93, 2.72, 10.86], [0.0, 1.34, 10.82], [0.0, 0.0, 12.76], [1.93, 4.1, 12.76], [1.93, 2.73, 14.7], [0.0, 1.37, 14.7], [0.0, 0.0, 16.63], [1.93, 4.1, 16.63], [1.93, 2.73, 18.56], [0.0, 1.37, 18.56], [-0.0, 5.45, 20.48], [1.93, 4.09, 20.51], [1.93, 2.74, 22.46], [3.86, 1.37, 22.4], [0.0, 0.03, 24.3], [1.93, 3.93, 24.49], [3.83, -0.07, 36.39], [3.83, 2.66, 36.39], [1.9, 1.3, 36.39], [1.9, 4.03, 36.39], [1.9, 2.66, 34.36], [1.9, -0.07, 34.36], [3.83, 4.03, 34.36], [3.83, 1.3, 34.36], [3.83, -0.07, 32.34], [3.83, 2.66, 32.34], [1.9, 1.3, 32.34], [1.9, 4.03, 32.34], [1.9, 2.66, 30.34], [1.9, -0.06, 30.34], [3.83, 4.03, 30.35], [3.83, 1.3, 30.34], [3.83, -0.09, 28.33], [3.83, 2.68, 28.36], [1.9, 1.29, 28.32], [1.9, 4.04, 28.33], [1.9, 2.67, 26.39], [1.9, -0.04, 26.29], [3.83, 3.96, 26.22], [3.83, 1.34, 26.45]], "largest_force_eV_per_A": 0.041}, "notes_on_the_results": {"warnings": ["The slab of AlP carries a field, by which its levels are put 0.13 eV lower at the interface than in its middle. The values are less sure for that."]}, "run_times": ["structure search with the learned potential PET-MAD and D3 (44 atoms): 106 s on 16 vCPUs (AMD EPYC).", "r²SCAN+rVV10 potentials and edges of a bulk crystal in our DFT code (2 atoms): 12 s on 16 vCPUs (AMD EPYC).", "HSE06 band edges of a bulk crystal in our DFT code (2 atoms): 4 s on 16 vCPUs (AMD EPYC).", "r²SCAN+rVV10 relaxation of a slab in our DFT code, 3 runs (20 to 44 atoms): 16 to 1,701 s each on 16 vCPUs (AMD EPYC, Intel Xeon).", "r²SCAN+rVV10 single point of a slab in our DFT code, 3 runs (20 to 44 atoms): 12 to 226 s each on 16 vCPUs (AMD EPYC, Intel Xeon)."]}